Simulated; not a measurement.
{"material": "Cm AlGa₃N₄(010) [wurtzite (11-20)] on P6₃/mmc MoSe₂(0001)", "family": "junctions of semiconductors and insulators", "design": {"substrate": "MoSe2", "film": "AlGa3N4", "fit": 1}, "method": "One abrupt interface between two stoichiometric slabs in vacuum, at 0 K, with the film strained to the substrate. Indices are on the axes of each space group's standard setting. Each crystal was relaxed beforehand in r²SCAN+rVV10 in VASP. The learned potential PET-MAD ranked its faces and endings, and with D3 chose the arrangement, and but for magnetic metals and some other magnets set the film's thinning and inner displacements and each slab's far face, which DFT holds as they are. r²SCAN+rVV10 in our DFT code (PAW, 480 eV, dipole correction) relaxed up to 6 Å on each side of the interface, and the same atoms of each slab alone, for up to three pairs of endings. The values are those of the pair with the highest work of separation less the cost of its two cuts, which is the potential's less what the bare slabs gain in DFT. Band edges are those of the unstrained bulk crystals in HSE06, plus any spin–orbit shift from r²SCAN in VASP, lined up by the atoms' potentials in each slab's middle, and followed to the interface along any field there.", "check_against_measurements": {"summary": "The valence offsets were compared with published measurements on 103 pairs, whatever face was measured, and the conduction offsets on 40, many of them derived from measured gaps. They were 0.91 and 0.93 eV off (root mean square). Half of the valence offsets were within 0.38 eV, but 19 missed by over 1 eV, and the worst by 3.9 eV. Sorted afterwards, those with a face that is said to be made neutral by a partly filled plane, or with a warning of a field, did no better than predicting no change, and those with a gap of over 6 eV were about 1.2 eV off. The work and the dipole are unchecked. About a fifth of the library was added after this comparison: most of its magnets, ordered alloys and semimetals, every crystal of over 24 atoms, and those with Pr, Nd or a noble gas.", "properties": {"valence offset": {"bar": "missed, with a mean error in a change of 0.92 eV, against a bar of 0.35 and 1.76 for predicting no change", "least_change_taken_as_resolved": "0.95 eV"}, "conduction offset": {"bar": "missed, with a mean error in a change of 0.70 eV, against a bar of 0.35 and 1.42 for predicting no change", "least_change_taken_as_resolved": "0.95 eV"}}}, "known_limit": "Our DFT code often warns that a k-mesh, which is shifted off Γ, lacks the crystal's symmetry. For 107 bulk crystals with that warning, the HSE06 gaps were within 0.1 eV of VASP's. Its effect on the slabs is untested.", "warnings": ["AlGa₃N₄ is a small ordered cell, which stands for a crystal whose mixed atoms are usually disordered. Its gap and band edges may differ from a random one's by a few tenths of an eV.", "Nothing tests how far the two crystals would react in time, or whether this interface could be grown. Other faces, endings or oxygen contents can give very different values."], "substrate": {"formula": "MoSe2", "space_group": "P6_3/mmc", "lattice_lengths_A": [3.31, 3.31, 13.126], "face": "(0001)", "cells_in_the_ending": 1, "outer_planes_before_relaxing": "Se, Mo at 1.7 Å", "on_the_relaxed_bare_face": "each element's outermost atom lies at a depth of 0.0 Å for Se and 1.7 Å for Mo", "hse06_gap_eV": 1.4, "r2scan_rvv10_gap_without_spin_orbit_coupling_eV": 1.0, "spin_orbit_coupling_included": true, "bare_ionisation_energy_eV": 5.4, "bare_electron_affinity_eV": 4.0}, "film": {"formula": "AlGa3N4", "space_group": "Cm", "lattice_lengths_A": [11.642, 3.161, 5.475], "face": "(010)", "cells_in_the_ending": 1, "outer_planes_before_relaxing": "AlGa₃N₄, AlGa₃N₄ at 1.6 Å", "on_the_relaxed_bare_face": "each element's outermost atom lies at a depth of 0.0 Å for N, 0.2 Å for Ga and 0.3 Å for Al", "note": "The lattice lengths are the unstrained crystal's, and the bare levels the strained film's.", "hse06_gap_eV": 3.73, "r2scan_rvv10_gap_without_spin_orbit_coupling_eV": 2.87, "spin_orbit_coupling_included": true, "bare_ionisation_energy_eV": 6.7, "bare_electron_affinity_eV": 2.97}, "fit": "1 cell of AlGa₃N₄(010) on 6 of MoSe₂(0001), with [001] along [1-100], in 56.9 Å² and 168 atoms; the film is strained by +4.7% and −3.4% in the plane and −0.5% along its normal", "values": {"valence_offset_eV": -0.96, "conduction_offset_eV": 1.38, "work_of_separation_J_per_m2": 0.38, "shortest_distance_across_A": 3.0, "interface_dipole_eV": 0.35, "alignment": "straddling (type I), with the lower conduction edge in MoSe₂ and the higher valence edge in MoSe₂"}, "standard_errors": {}, "definitions": {"valence_offset_eV": "The film's valence edge less the substrate's.", "conduction_offset_eV": "The film's conduction edge less the substrate's.", "work_of_separation_J_per_m2": "The energy to part the interface into two relaxed slabs, with the film still strained.", "shortest_distance_across_A": "The shortest distance between an atom of the substrate and one of the film.", "interface_dipole_eV": "How far joining raises the film's levels against the substrate's, from where a common vacuum level puts them."}, "search": ["the learned potential PET-MAD, with D3's dispersion, relaxed 32 placings, and has a work of separation of 0.43 J/m² for this one", "MoSe₂ ends, before relaxing and in one cell of its face, in Se, Mo at 1.7 Å", "AlGa₃N₄ ends, before relaxing and in one cell of its face, in AlGa₃N₄, AlGa₃N₄ at 1.6 Å", "AlGa₃N₄'s indices are on its ordered cell's axes, and its (010) is the (11-20) face of its parent wurtzite"], "other_endings": [], "bonding": "shortest distance across 3.00 Å (Al–Se, the film's atom first); contacts within 1.17 times their covalent radii and 0.7 Å of both atoms' shortest: none", "structure": {"cell_A": [[0.0, 5.733, 0.0], [-9.93, 0.0, 0.0], [0.0, 0.0, 57.6]], "symbols": "Se Mo Se Se Mo Se Se Mo Se Se Mo Se Se Mo Se Se Mo Se Se Mo Se Se Mo Se Se Mo Se Se Mo Se Se Mo Se Se Mo Se Se Mo Se Se Mo Se Se Mo Se Se Mo Se Se Mo Se Se Mo Se Se Mo Se Se Mo Se Se Mo Se Se Mo Se Se Mo Se Se Mo Se Ga Ga Ga Al N N N N Ga Ga Ga Al N N N N Ga Ga Ga Al N N N N Ga Ga Ga Al N N N N Ga Ga Ga Al N N N N Ga Ga Ga Al N N N N Ga Ga Ga Al N N N N Ga Ga Ga Al N N N N Ga Ga Ga Al N N N N Ga Ga Ga Al N N N N Ga Ga Ga Al N N N N Ga Ga Ga Al N N N N", "substrate_atoms": 72, "positions_from_the_learned_potential_A": [[-4.96, 0.96, 7.22], [-6.62, 1.91, 8.87], [-4.96, 0.95, 10.52], [-6.62, 1.91, 13.8], [-4.96, 0.96, 15.46], [-6.62, 1.91, 17.12], [-4.96, 0.96, 20.37], [-6.62, 1.91, 22.03], [-4.96, 0.96, 23.69], [-6.63, 1.96, 26.98], [-4.93, 0.98, 28.56], [-6.53, 1.94, 30.28], [-6.62, 3.82, 7.22], [-8.27, 4.78, 8.87], [-6.62, 3.82, 10.52], [-8.27, 4.78, 13.8], [-6.62, 3.82, 15.46], [-8.27, 4.78, 17.12], [-6.62, 3.82, 20.37], [-8.27, 4.78, 22.03], [-6.62, 3.82, 23.69], [-8.25, 4.83, 27.02], [-6.58, 3.86, 28.65], [-8.25, 4.82, 30.31], [-1.65, 0.96, 7.22], [-3.31, 1.91, 8.87], [-1.65, 0.95, 10.52], [-3.31, 1.91, 13.8], [-1.66, 0.96, 15.46], [-3.31, 1.91, 17.12], [-1.66, 0.96, 20.37], [-3.31, 1.91, 22.03], [-1.66, 0.96, 23.69], [-3.28, 1.92, 26.89], [-1.63, 0.98, 28.57], [-3.28, 1.93, 30.19], [-3.31, 3.82, 7.22], [-4.96, 4.78, 8.87], [-3.31, 3.82, 10.52], [-4.96, 4.78, 13.8], [-3.31, 3.82, 15.46], [-4.96, 4.78, 17.12], [-3.31, 3.82, 20.37], [-4.96, 4.78, 22.03], [-3.31, 3.82, 23.69], [-4.97, 4.8, 26.92], [-3.28, 3.84, 28.53], [-4.87, 4.82, 30.2], [-8.27, 0.96, 7.22], [-9.93, 1.91, 8.87], [-8.27, 0.95, 10.52], [0.0, 1.91, 13.8], [-8.27, 0.96, 15.46], [0.0, 1.91, 17.12], [-8.27, 0.96, 20.37], [0.0, 1.91, 22.03], [-8.27, 0.96, 23.69], [-9.87, 1.96, 26.98], [-8.25, 1.01, 28.67], [-0.02, 1.94, 30.3], [-9.93, 3.82, 7.22], [-1.65, 4.78, 8.87], [-9.93, 3.82, 10.52], [-1.66, 4.78, 13.8], [0.0, 3.82, 15.46], [-1.66, 4.78, 17.12], [0.0, 3.82, 20.37], [-1.66, 4.78, 22.03], [0.0, 3.82, 23.69], [-1.59, 4.8, 26.92], [-9.91, 3.86, 28.65], [-1.68, 4.81, 30.22], [-6.34, 0.13, 50.13], [-8.84, 1.64, 50.12], [-1.37, 0.12, 50.12], [-3.86, 1.63, 50.1], [-8.15, 5.66, 50.28], [-0.71, 1.83, 50.38], [-3.18, 5.7, 50.32], [-5.61, 1.81, 50.35], [-1.29, 2.81, 48.84], [-3.76, 4.66, 48.82], [-6.24, 2.8, 48.84], [-8.72, 4.67, 48.81], [-3.22, 2.77, 48.77], [-5.68, 4.67, 48.79], [-8.17, 2.85, 48.79], [-0.67, 4.67, 48.79], [-6.25, 5.66, 47.19], [-8.73, 1.81, 47.18], [-1.28, 5.65, 47.18], [-3.76, 1.81, 47.18], [-8.2, 5.62, 47.2], [-0.73, 1.81, 47.22], [-3.22, 5.7, 47.21], [-5.65, 1.8, 47.22], [-1.29, 2.79, 45.64], [-3.76, 4.68, 45.64], [-6.24, 2.78, 45.64], [-8.72, 4.69, 45.64], [-3.23, 2.77, 45.64], [-5.69, 4.66, 45.64], [-8.18, 2.84, 45.64], [-0.68, 4.65, 45.64], [-6.25, 5.65, 44.06], [-8.73, 1.81, 44.07], [-1.28, 5.64, 44.07], [-3.76, 1.82, 44.07], [-8.2, 5.63, 44.07], [-0.73, 1.79, 44.07], [-3.21, 5.71, 44.07], [-5.64, 1.79, 44.07], [-1.29, 2.79, 42.49], [-3.76, 4.68, 42.49], [-6.24, 2.78, 42.49], [-8.72, 4.69, 42.49], [-3.23, 2.77, 42.49], [-5.69, 4.66, 42.49], [-8.18, 2.84, 42.49], [-0.68, 4.65, 42.49], [-6.25, 5.65, 40.92], [-8.73, 1.81, 40.92], [-1.28, 5.64, 40.92], [-3.76, 1.82, 40.92], [-8.2, 5.63, 40.92], [-0.73, 1.79, 40.92], [-3.21, 5.71, 40.92], [-5.64, 1.79, 40.92], [-1.29, 2.79, 39.35], [-3.76, 4.68, 39.35], [-6.24, 2.78, 39.35], [-8.72, 4.69, 39.35], [-3.23, 2.77, 39.35], [-5.69, 4.66, 39.35], [-8.18, 2.84, 39.35], [-0.68, 4.65, 39.35], [-6.26, 5.65, 37.78], [-8.72, 1.81, 37.78], [-1.27, 5.64, 37.78], [-3.76, 1.81, 37.79], [-8.2, 5.63, 37.78], [-0.72, 1.79, 37.78], [-3.21, 5.71, 37.78], [-5.64, 1.78, 37.78], [-1.29, 2.79, 36.23], [-3.75, 4.67, 36.24], [-6.24, 2.78, 36.23], [-8.73, 4.67, 36.22], [-3.24, 2.76, 36.23], [-5.69, 4.67, 36.21], [-8.18, 2.83, 36.21], [-0.69, 4.66, 36.2], [-6.26, 5.67, 34.61], [-8.73, 1.79, 34.6], [-1.27, 5.66, 34.58], [-3.75, 1.81, 34.62], [-8.19, 5.64, 34.64], [-0.72, 1.79, 34.63], [-3.2, 5.72, 34.63], [-5.63, 1.79, 34.63], [-1.35, 2.99, 33.28], [-3.89, 4.51, 33.31], [-6.35, 2.93, 33.27], [-8.78, 4.53, 33.25], [-3.18, 2.82, 33.17], [-5.71, 4.67, 33.07], [-8.16, 2.83, 33.12], [-0.62, 4.67, 33.08]], "relaxed_positions_A": [[-4.96, 0.96, 7.22], [-6.62, 1.91, 8.87], [-4.96, 0.95, 10.52], [-6.62, 1.91, 13.8], [-4.96, 0.96, 15.46], [-6.62, 1.91, 17.12], [-4.96, 0.96, 20.37], [-6.62, 1.91, 22.03], [-4.96, 0.96, 23.69], [-6.63, 1.96, 26.95], [-4.93, 0.99, 28.54], [-6.53, 1.94, 30.27], [-6.62, 3.82, 7.22], [-8.27, 4.78, 8.87], [-6.62, 3.82, 10.52], [-8.27, 4.78, 13.8], [-6.62, 3.82, 15.46], [-8.27, 4.78, 17.12], [-6.62, 3.82, 20.37], [-8.27, 4.78, 22.03], [-6.62, 3.82, 23.69], [-8.25, 4.83, 26.99], [-6.59, 3.86, 28.62], [-8.25, 4.82, 30.3], [-1.65, 0.96, 7.22], [-3.31, 1.91, 8.87], [-1.65, 0.95, 10.52], [-3.31, 1.91, 13.8], [-1.66, 0.96, 15.46], [-3.31, 1.91, 17.12], [-1.66, 0.96, 20.37], [-3.31, 1.91, 22.03], [-1.66, 0.96, 23.69], [-3.28, 1.92, 26.86], [-1.64, 0.99, 28.55], [-3.29, 1.94, 30.18], [-3.31, 3.82, 7.22], [-4.96, 4.78, 8.87], [-3.31, 3.82, 10.52], [-4.96, 4.78, 13.8], [-3.31, 3.82, 15.46], [-4.96, 4.78, 17.12], [-3.31, 3.82, 20.37], [-4.96, 4.78, 22.03], [-3.31, 3.82, 23.69], [-4.97, 4.8, 26.89], [-3.28, 3.85, 28.51], [-4.88, 4.82, 30.18], [-8.27, 0.96, 7.22], [-9.93, 1.91, 8.87], [-8.27, 0.95, 10.52], [0.0, 1.91, 13.8], [-8.27, 0.96, 15.46], [0.0, 1.91, 17.12], [-8.27, 0.96, 20.37], [0.0, 1.91, 22.03], [-8.27, 0.96, 23.69], [-9.88, 1.96, 26.96], [-8.25, 1.01, 28.65], [-0.03, 1.95, 30.28], [-9.93, 3.82, 7.22], [-1.65, 4.78, 8.87], [-9.93, 3.82, 10.52], [-1.66, 4.78, 13.8], [0.0, 3.82, 15.46], [-1.66, 4.78, 17.12], [0.0, 3.82, 20.37], [-1.66, 4.78, 22.03], [0.0, 3.82, 23.69], [-1.59, 4.8, 26.9], [-9.92, 3.86, 28.63], [-1.69, 4.82, 30.21], [-6.35, 0.13, 50.14], [-8.84, 1.63, 50.13], [-1.38, 0.11, 50.14], [-3.86, 1.62, 50.11], [-8.16, 5.65, 50.29], [-0.72, 1.83, 50.4], [-3.19, 5.69, 50.33], [-5.61, 1.81, 50.36], [-1.29, 2.81, 48.85], [-3.76, 4.66, 48.83], [-6.24, 2.8, 48.85], [-8.72, 4.67, 48.82], [-3.23, 2.76, 48.78], [-5.69, 4.66, 48.8], [-8.18, 2.84, 48.8], [-0.67, 4.66, 48.81], [-6.26, 5.65, 47.2], [-8.73, 1.8, 47.2], [-1.28, 5.65, 47.19], [-3.77, 1.81, 47.19], [-8.21, 5.62, 47.22], [-0.73, 1.8, 47.23], [-3.22, 5.69, 47.22], [-5.66, 1.8, 47.23], [-1.29, 2.78, 45.65], [-3.76, 4.67, 45.65], [-6.25, 2.77, 45.65], [-8.73, 4.68, 45.65], [-3.24, 2.76, 45.65], [-5.7, 4.65, 45.65], [-8.18, 2.83, 45.65], [-0.68, 4.65, 45.65], [-6.26, 5.65, 44.08], [-8.73, 1.81, 44.08], [-1.28, 5.64, 44.08], [-3.76, 1.81, 44.08], [-8.2, 5.63, 44.08], [-0.73, 1.78, 44.08], [-3.22, 5.7, 44.08], [-5.65, 1.78, 44.08], [-1.29, 2.78, 42.5], [-3.76, 4.67, 42.51], [-6.25, 2.77, 42.5], [-8.73, 4.68, 42.51], [-3.24, 2.76, 42.51], [-5.7, 4.65, 42.5], [-8.18, 2.83, 42.51], [-0.68, 4.65, 42.5], [-6.26, 5.65, 40.93], [-8.73, 1.81, 40.93], [-1.28, 5.64, 40.93], [-3.76, 1.81, 40.93], [-8.2, 5.63, 40.93], [-0.73, 1.78, 40.93], [-3.22, 5.7, 40.93], [-5.65, 1.78, 40.93], [-1.29, 2.78, 39.36], [-3.76, 4.67, 39.36], [-6.25, 2.77, 39.36], [-8.73, 4.68, 39.36], [-3.24, 2.76, 39.36], [-5.7, 4.65, 39.36], [-8.18, 2.83, 39.36], [-0.68, 4.65, 39.36], [-6.26, 5.64, 37.79], [-8.73, 1.81, 37.79], [-1.27, 5.64, 37.78], [-3.77, 1.81, 37.8], [-8.2, 5.62, 37.79], [-0.73, 1.78, 37.79], [-3.21, 5.7, 37.8], [-5.65, 1.78, 37.79], [-1.3, 2.78, 36.24], [-3.76, 4.67, 36.24], [-6.25, 2.78, 36.23], [-8.74, 4.67, 36.23], [-3.24, 2.75, 36.24], [-5.69, 4.66, 36.22], [-8.18, 2.82, 36.23], [-0.69, 4.66, 36.22], [-6.26, 5.66, 34.61], [-8.73, 1.79, 34.61], [-1.27, 5.65, 34.59], [-3.75, 1.81, 34.63], [-8.19, 5.63, 34.65], [-0.72, 1.78, 34.64], [-3.2, 5.72, 34.64], [-5.63, 1.78, 34.63], [-1.35, 2.98, 33.28], [-3.88, 4.52, 33.31], [-6.34, 2.92, 33.26], [-8.77, 4.52, 33.24], [-3.18, 2.82, 33.19], [-5.7, 4.66, 33.09], [-8.16, 2.82, 33.12], [-0.62, 4.66, 33.1]], "largest_force_eV_per_A": 0.037}, "run_times": ["structure search with the learned potential PET-MAD and D3 (168 atoms): 583 s on 16 vCPUs (Intel Xeon).", "r²SCAN+rVV10 potentials and edges of a bulk crystal in our DFT code, 2 runs (6 to 8 atoms): 5 to 8 s each on 16 vCPUs (AMD EPYC, Intel Xeon).", "HSE06 band edges of a bulk crystal in our DFT code, 2 runs (6 to 8 atoms): 9 to 14 s each on 16 vCPUs (AMD EPYC, Intel Xeon).", "r²SCAN+rVV10 relaxation of a slab in our DFT code, 3 runs (72 to 168 atoms): 78 to 529 s each on 16 vCPUs (AMD EPYC, Intel Xeon).", "r²SCAN+rVV10 single point of a slab in our DFT code, 3 runs (72 to 168 atoms): 29 to 254 s each on 16 vCPUs (AMD EPYC)."]}